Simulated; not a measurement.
{"formula": "Ba3SrIrO6", "space_group": "R-3c", "property": "phonon spectrum", "method": {"name": "harmonic phonons by finite displacements in r²SCAN", "program": "The DFT code for the forces and phonopy 4.13 for the interpolation, with our own scripts for the force constants and sums", "known_error": "In our tests of r²SCAN on magnetic insulators, mostly with a U, the highest optical frequency at Γ, without any longitudinal shift, was typically 1% from the measured one and at worst 35% (17 crystals), and the entropy, which lacks the spins' part, up to 22% too low (4)."}, "notes": ["The force constants are from frozen waves at 6 distinct wavevectors, on a superlattice that is at least 14 Å across.", "Its magnetic state has less symmetry than its space group, as has any distortion that comes with it, which can split modes, and where it makes two kinds of one named point, the softer is listed.", "The sums over the modes are given whether or not the crystal survives to each temperature, and leave out anharmonicity, thermal expansion and the spins' part.", "An instability between the calculated wavevectors could be missed, as could a weak one to a uniform strain.", "The Debye temperature is that of a Debye spectrum with the same mean frequency, and can lie far from the usual one, which rests on the sound waves.", "The dispersion's lines are in the reciprocal axes of the conventional cell, and run from Γ up to the wave that doubles the primitive cell. A point with * is interpolated, which is least sure for the lowest branches, and can make a real mode imaginary. The moments make some equivalent directions unlike. Each line is only one of those, and its indices don't say which. Without the LO–TO splitting, its longitudinal modes may be too low at ζ = 0, and any interpolated point is less sure.", "Wavevectors q are in the reciprocal axes of the conventional cell.", "The values leave out spin–orbit coupling.", "The remaining notes are on the crystal's structure and ground state.", "The magnetic orders were compared without spin–orbit coupling, which is strong on Ir, and can change which is lowest.", "r²SCAN can choose the wrong magnetic order, or give one to a crystal that really has none."], "caution": "Some of these results are doubtful; see the notes after them.", "values": {"has_imaginary_modes": false, "highest_frequency_cm-1": 558, "optical_frequencies_at_gamma_cm-1": [79, 81, 84, 84, 85, 86, 87, 88, 91, 101, 108, 110, 115, 118, 118, 120, 120, 124, 138, 143, 145, 149, 153, 153, 154, 180, 184, 201, 210, 232, 242, 250, 266, 271, 275, 297, 297, 315, 321, 322, 322, 348, 353, 354, 360, 362, 380, 383, 389, 410, 411, 420, 424, 432, 436, 439, 451, 463, 467, 472, 473, 473, 558], "frequencies_at_zone_boundary_cm-1": {"q = (1/2, 0, 1/2)": [51, 53, 58, 59, 85, 86, 87, 88, 94, 94, 96, 98, 101, 102, 103, 104, 111, 112, 116, 117, 137, 138, 142, 143, 145, 146, 154, 154, 185, 186, 201, 204, 244, 246, 255, 255, 268, 271, 307, 309, 314, 316, 331, 335, 340, 340, 357, 369, 371, 378, 378, 387, 405, 414, 422, 429, 431, 432, 440, 445, 457, 462, 464, 473, 527, 533], "q = (0, 1/2, 1)": [65, 65, 70, 75, 75, 76, 77, 84, 85, 91, 95, 95, 101, 104, 109, 110, 115, 117, 121, 125, 131, 132, 140, 141, 147, 150, 154, 161, 176, 179, 187, 212, 225, 248, 253, 264, 279, 280, 294, 306, 322, 326, 326, 331, 340, 350, 353, 354, 378, 379, 381, 393, 403, 408, 414, 414, 423, 440, 444, 450, 459, 470, 475, 484, 513, 536], "q = (0, 0, 3/2)": [77, 77, 79, 79, 81, 81, 86, 86, 88, 88, 94, 94, 96, 96, 101, 101, 119, 119, 127, 127, 133, 133, 140, 140, 145, 145, 148, 148, 174, 174, 201, 201, 236, 236, 250, 250, 278, 278, 315, 315, 319, 319, 328, 328, 339, 339, 356, 356, 372, 372, 380, 380, 400, 400, 421, 421, 436, 436, 461, 461, 471, 471, 492, 492, 505, 505]}, "dispersion_cm-1": {"(ζ, 0, 0)": {"ζ = 0": [0, 0, 0, 79, 81, 84, 84, 85, 86, 87, 88, 91, 101, 108, 110, 115, 118, 118, 119, 120, 124, 138, 143, 145, 149, 153, 153, 154, 180, 184, 201, 210, 232, 242, 250, 266, 271, 275, 297, 297, 315, 321, 322, 322, 348, 353, 354, 360, 362, 380, 383, 389, 410, 411, 420, 424, 432, 436, 439, 451, 463, 467, 472, 473, 473, 558], "ζ = 3/4*": [63, 64, 68, 69, 81, 82, 84, 86, 88, 89, 94, 96, 98, 106, 109, 110, 111, 117, 119, 129, 129, 137, 142, 143, 147, 150, 158, 158, 174, 179, 184, 212, 229, 237, 247, 268, 272, 278, 302, 314, 317, 325, 327, 334, 338, 345, 352, 359, 368, 379, 387, 387, 410, 413, 417, 428, 434, 434, 440, 443, 458, 461, 484, 492, 507, 529], "ζ = 3/2": [65, 65, 70, 75, 75, 76, 77, 84, 85, 91, 95, 95, 101, 104, 109, 110, 115, 117, 121, 125, 131, 132, 140, 141, 147, 150, 154, 161, 176, 179, 187, 212, 225, 248, 253, 264, 279, 280, 294, 306, 322, 326, 326, 331, 340, 350, 353, 354, 378, 379, 381, 393, 403, 408, 414, 414, 423, 440, 444, 450, 459, 470, 475, 484, 513, 536]}, "(ζ, ζ, 0)": {"ζ = 0": [0, 0, 0, 79, 81, 84, 84, 85, 86, 87, 88, 91, 101, 108, 110, 115, 118, 118, 119, 120, 124, 138, 143, 145, 149, 153, 153, 154, 180, 184, 201, 210, 232, 242, 250, 266, 271, 275, 297, 297, 315, 321, 322, 322, 348, 353, 354, 360, 362, 380, 383, 389, 410, 411, 420, 424, 432, 436, 439, 451, 463, 467, 472, 473, 473, 558], "ζ = 1/3*": [49, 51, 70, 75, 77, 78, 83, 86, 88, 92, 95, 98, 100, 101, 101, 107, 114, 117, 119, 130, 132, 140, 143, 144, 144, 151, 155, 159, 180, 182, 185, 211, 229, 239, 252, 268, 272, 274, 301, 309, 318, 321, 326, 336, 339, 340, 354, 360, 369, 380, 381, 392, 409, 417, 421, 427, 432, 435, 437, 441, 449, 461, 483, 494, 497, 541], "ζ = 1/2": [67, 67, 70, 72, 75, 75, 76, 80, 86, 91, 95, 100, 101, 104, 111, 112, 117, 117, 123, 128, 129, 130, 140, 142, 146, 153, 157, 162, 174, 180, 186, 211, 227, 238, 253, 267, 276, 279, 297, 314, 322, 322, 329, 333, 334, 347, 348, 360, 371, 377, 379, 394, 408, 420, 424, 429, 429, 430, 439, 443, 444, 460, 493, 498, 501, 532]}, "(0, 0, ζ)": {"ζ = 0": [0, 0, 0, 79, 81, 84, 84, 85, 86, 87, 88, 91, 101, 108, 110, 115, 118, 118, 119, 120, 124, 138, 143, 145, 149, 153, 153, 154, 180, 184, 201, 210, 232, 242, 250, 266, 271, 275, 297, 297, 315, 321, 322, 322, 348, 353, 354, 360, 362, 380, 383, 389, 410, 411, 420, 424, 432, 436, 439, 451, 463, 467, 472, 473, 473, 558], "ζ = 3/4*": [52, 52, 77, 78, 79, 81, 81, 85, 87, 88, 90, 95, 105, 106, 110, 111, 117, 118, 123, 128, 132, 138, 138, 142, 143, 146, 152, 159, 173, 186, 195, 210, 232, 240, 254, 261, 268, 280, 305, 306, 322, 323, 328, 330, 338, 348, 353, 365, 375, 378, 387, 389, 406, 412, 418, 419, 431, 440, 442, 448, 450, 458, 467, 507, 508, 529], "ζ = 3/2": [77, 77, 79, 79, 81, 81, 86, 86, 88, 88, 94, 94, 96, 96, 101, 101, 119, 119, 127, 127, 133, 133, 140, 140, 145, 145, 148, 148, 174, 174, 201, 201, 236, 236, 250, 250, 278, 278, 315, 315, 319, 319, 328, 328, 339, 339, 356, 356, 372, 372, 380, 380, 400, 400, 421, 421, 436, 436, 461, 461, 471, 471, 492, 492, 505, 505]}}, "density_of_states": {"bin_width_cm-1": 40, "percent_of_modes": [1, 7, 21, 14, 4, 4, 7, 5, 10, 7, 10, 7, 3, 2]}, "mean_frequency_cm-1": 249, "mean_frequency_by_element_cm-1": {"Ba": 103, "Sr": 161, "Ir": 175, "O": 350}, "debye_temperature_of_the_mean_frequency_K": 478, "widest_gap_cm-1": 13, "branch_groups": [{"branches": 28, "range_cm-1": [0, 162], "kinetic_energy_percent": {"Ba": 63, "Ir": 16, "Sr": 15}}, {"branches": 4, "range_cm-1": [170, 212], "kinetic_energy_percent": {"O": 53, "Sr": 34}}, {"branches": 6, "range_cm-1": [225, 281], "kinetic_energy_percent": {"O": 95}}, {"branches": 28, "range_cm-1": [294, 558], "kinetic_energy_percent": {"O": 94}}], "zero_point_energy_meV_per_atom": 46.4, "vibrational_free_energy_meV_per_atom": {"50 K": 46, "100 K": 43, "200 K": 29, "298 K": 5, "600 K": -108, "1000 K": -315}, "vibrational_entropy_J_per_K_mol_atoms": {"50 K": 2.7, "100 K": 8.5, "200 K": 19.1, "298 K": 27.1, "600 K": 43.2, "1000 K": 55.7}, "isochoric_heat_capacity_J_per_K_mol_atoms": {"50 K": 5.5, "100 K": 11.6, "200 K": 18.7, "298 K": 21.6, "600 K": 24.0, "1000 K": 24.6}, "isochoric_specific_heat_at_298_K_J_per_g_K": 0.301, "mean_on_site_force_constant_N_per_m": {"Ba": 97, "Sr": 160, "Ir": 514, "O": 125}, "rms_displacement_along_one_axis_at_298_K_Å": {"Ba": 0.084, "Sr": 0.079, "Ir": 0.062, "O": 0.09}, "rms_displacement_along_one_axis_at_0_K_Å": {"Ba": 0.036, "Sr": 0.038, "Ir": 0.027, "O": 0.059}, "rms_displacement_by_axis_at_298_K_Å": {"Ba": {"c": 0.084, "perpendicular to c": 0.084}, "Sr": {"c": 0.068, "perpendicular to c": 0.084}, "Ir": {"c": 0.058, "perpendicular to c": 0.063}, "O": {"c": 0.084, "perpendicular to c": 0.092}}}, "structure": {"cell": {"a": 10.271, "c": 12.127}, "sites": [["Ba", "18e", 0.3638, 0, 0.25], ["Sr", "6a", 0, 0, 0.25], ["Ir", "6b", 0, 0, 0], ["O", "36f", 0.0198, 0.1721, 0.4]], "relaxed_in": "r²SCAN", "starting_structure": "a guess, made by putting other elements into another crystal's structure, and relaxing or resizing it with learned potentials"}, "ground_state": {"method": "r²SCAN", "program": "dft", "energy_above_hull_meV_per_atom": 0, "magnetic_order": "ferromagnetic", "kind_of_order_is_decided_in_this_method": false}, "notes_on_the_results": {"notes": ["With so small a gap the electrons are smeared by 0.15 eV, as a metal's are, which can put some of them across it.", "The band gap in r²SCAN is too small for Born charges, so the LO–TO splitting is left out near Γ, and the top of each band of modes may be too low. So may the highest frequency, and any gap between the bands may be too wide or not be real.", "The zone's boundary is listed only where a wave doubles the cell. The softest mode there has 60% of its kinetic energy on Ba, 17% on Ir and 13% on Sr, and moves the atoms mostly perpendicular to c. Ba moves furthest.", "The forces are those of its calculated ferromagnetic order at 0 K.", "The remaining notes are on the crystal's structure and ground state.", "The magnetic order is undecided, since the lowest states are too close to rank with confidence.", "A distortion to a lower symmetry strains the crystal by up to 0.7% and shifts atoms by up to 0.04 Å, which is averaged out in the structure that is given.", "Without a U, the gap in r²SCAN of a compound with moments on an open d shell can be several times too narrow."]}, "run_times": {"this_property": ["r²SCAN single point, 161 runs (spin-polarised): from 32 s (22 atoms, 128 k-points) to 4.4 min (44 atoms, 4×4×4 k-mesh) on 16 vCPUs, summing to 5.6 h.", "phonopy, phonon spectrum and thermal properties from given force constants (22 atoms): 2 s on 4 vCPUs (Intel Xeon).", "phonopy, phonon density of states from given force constants (22 atoms): 2 s on 4 vCPUs (Intel Xeon).", "phonopy, phonon dispersion from given force constants (22 atoms): 2 s on 4 vCPUs (Intel Xeon).", "Together these used 89 vCPU-hours."]}}